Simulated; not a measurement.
{"series": "Grain boundaries in TaN (WC type): twins by 180° about the boundary's normal", "what_changes": "the plane", "about": "These values are gathered from the members' own records, and the series may have further members that aren't given here. A pair of members is compared in the methods that have both. The methods disagree on it if two put it in opposite orders, each by more than any stated margin, and it's otherwise too close to tell if one is within that margin. Signs are counted likewise. A percentage is null where the mean size is within the margin. Agreement between methods doesn't show that they're right.", "quantities": [{"quantity": "the boundary's energy, in J/m²"}, {"quantity": "the work of separation, in J/m²"}, {"quantity": "the excess volume, in Å³/Å²", "methods_and_checks": [{"for": ["(0001) twin boundary", "(11-21) twin boundary", "(10-13) twin boundary", "(21-32) twin boundary", "Σ7 (41-50) twin boundary", "(30-34) twin boundary", "(31-44) twin boundary", "(32-53) twin boundary", "(33-61) twin boundary", "(33-62) twin boundary", "(44-83) twin boundary"], "about": "DFT at 0 K in the DFT code, on the lowest form that a search with potentials found, but for any that was set aside. r²SCAN relaxed it, and PBEsol and RPBE are single points, scaled to their own bulk volumes. The boundary has the crystal's own composition. The parted faces keep the boundary's repeat, or a small multiple of it, with no larger reconstruction, and may keep part of the boundary. A larger repeat or a further search may find a weaker cut. Our energies of conducting compounds' boundaries have no lab check, as we found no usable measurement."}, {"for": ["(10-11) twin boundary", "(11-20) twin boundary", "(10-12) twin boundary", "(20-21) twin boundary", "(11-22) twin boundary", "Σ7 (21-30) twin boundary", "(21-31) twin boundary", "(30-31) twin boundary", "(11-23) twin boundary", "(20-23) twin boundary", "(30-32) twin boundary", "(22-41) twin boundary", "Σ13 (31-40) twin boundary", "(10-14) twin boundary", "(31-41) twin boundary", "(21-33) twin boundary", "(11-24) twin boundary", "(31-42) twin boundary", "(40-41) twin boundary", "(22-43) twin boundary", "Σ19 (32-50) twin boundary", "(21-34) twin boundary", "(32-51) twin boundary", "(31-43) twin boundary", "(41-51) twin boundary", "(32-52) twin boundary", "(40-43) twin boundary", "(41-52) twin boundary", "(41-53) twin boundary", "(42-61) twin boundary", "(32-54) twin boundary", "(41-54) twin boundary", "(42-63) twin boundary", "Σ37 (43-70) twin boundary", "(43-71) twin boundary", "(33-64) twin boundary", "(43-73) twin boundary", "(44-81) twin boundary", "(43-74) twin boundary"], "about": "DFT at 0 K in the DFT code, on the lowest form that a search with potentials found, but for any that was set aside. r²SCAN relaxed it, and PBEsol and RPBE are single points, scaled to their own bulk volumes. The boundary has the crystal's own composition. The parted faces keep the boundary's repeat, with no larger reconstruction, and may keep part of the boundary. A larger repeat or a further search may find a weaker cut. Our energies of conducting compounds' boundaries have no lab check, as we found no usable measurement."}], "members": [{"member": "(0001) twin boundary", "r²SCAN": -0.07}, {"member": "(10-11) twin boundary", "r²SCAN": 0.28}, {"member": "(11-20) twin boundary", "r²SCAN": 0.11}, {"member": "(11-21) twin boundary", "r²SCAN": 0.28}, {"member": "(10-12) twin boundary", "r²SCAN": 0.49}, {"member": "(20-21) twin boundary", "note": "Few or none of the search's random starts led straight to this form, so a lower one may well exist.", "r²SCAN": 0.7}, {"member": "(11-22) twin boundary", "r²SCAN": 0.91}, {"member": "Σ7 (21-30) twin boundary", "note": "Few or none of the search's random starts led straight to this form, so a lower one may well exist. ", "r²SCAN": 0.55}, {"member": "(21-31) twin boundary", "r²SCAN": 0.5}, {"member": "(10-13) twin boundary", "r²SCAN": 0.31}, {"member": "(30-31) twin boundary", "r²SCAN": 0.67}, {"member": "(11-23) twin boundary", "r²SCAN": 0.75}, {"member": "(21-32) twin boundary", "r²SCAN": 0.63}, {"member": "(20-23) twin boundary", "note": "Few or none of the search's random starts led straight to this form, so a lower one may well exist. ", "r²SCAN": 0.52}, {"member": "(30-32) twin boundary", "note": "Few or none of the search's random starts led straight to this form, so a lower one may well exist. ", "r²SCAN": 0.47}, {"member": "(22-41) twin boundary", "r²SCAN": 0.35}, {"member": "Σ13 (31-40) twin boundary", "note": "Few or none of the search's random starts led straight to this form, so a lower one may well exist.", "r²SCAN": 0.3}, {"member": "(10-14) twin boundary", "note": "Few or none of the search's random starts led straight to this form, so a lower one may well exist.", "r²SCAN": 0.26}, {"member": "(31-41) twin boundary", "r²SCAN": 0.61}, {"member": "(21-33) twin boundary", "note": "Few or none of the search's random starts led straight to this form, so a lower one may well exist. ", "r²SCAN": 0.73}, {"member": "(11-24) twin boundary", "r²SCAN": 0.3}, {"member": "(31-42) twin boundary", "note": "Few or none of the search's random starts led straight to this form, so a lower one may well exist. ", "r²SCAN": 0.65}, {"member": "(40-41) twin boundary", "note": "Few or none of the search's random starts led straight to this form, so a lower one may well exist. On average its cut runs about 4 Å to one side of the boundary's plane, so one face may keep most or all of the boundary.", "r²SCAN": 0.56}, {"member": "(22-43) twin boundary", "r²SCAN": 0.8}, {"member": "Σ19 (32-50) twin boundary", "note": "Few or none of the search's random starts led straight to this form, so a lower one may well exist. On average its cut runs about 3 Å to one side of the boundary's plane, so one face may keep most or all of the boundary.", "r²SCAN": 0.21}, {"member": "(21-34) twin boundary", "note": "Few or none of the search's random starts led straight to this form, so a lower one may well exist. ", "r²SCAN": 0.61}, {"member": "(32-51) twin boundary", "r²SCAN": 0.42}, {"member": "(31-43) twin boundary", "note": "Few or none of the search's random starts led straight to this form, so a lower one may well exist.", "r²SCAN": 0.68}, {"member": "Σ7 (41-50) twin boundary", "note": "Few or none of the search's random starts led straight to this form, so a lower one may well exist.", "r²SCAN": 0.27}, {"member": "(30-34) twin boundary", "note": "Few or none of the search's random starts led straight to this form, so a lower one may well exist. On average its cut runs about 2 Å to one side of the boundary's plane, so one face may keep most or all of the boundary. ", "r²SCAN": 0.38}, {"member": "(41-51) twin boundary", "note": "Few or none of the search's random starts led straight to this form, so a lower one may well exist.", "r²SCAN": 0.51}, {"member": "(32-52) twin boundary", "r²SCAN": 0.41}, {"member": "(40-43) twin boundary", "note": "Few or none of the search's random starts led straight to this form, so a lower one may well exist. ", "r²SCAN": 0.54}, {"member": "(41-52) twin boundary", "note": "Few or none of the search's random starts led straight to this form, so a lower one may well exist.", "r²SCAN": 0.6}, {"member": "(31-44) twin boundary", "note": "Few or none of the search's random starts led straight to this form, so a lower one may well exist. "}, {"member": "(32-53) twin boundary", "note": "Few or none of the search's random starts led straight to this form, so a lower one may well exist.", "r²SCAN": 0.63}, {"member": "(33-61) twin boundary", "r²SCAN": 0.58}, {"member": "(41-53) twin boundary", "note": "Few or none of the search's random starts led straight to this form, so a lower one may well exist. ", "r²SCAN": 0.77}, {"member": "(42-61) twin boundary", "r²SCAN": 0.43}, {"member": "(33-62) twin boundary", "r²SCAN": 0.61}, {"member": "(32-54) twin boundary", "r²SCAN": 0.57}, {"member": "(41-54) twin boundary", "note": "Few or none of the search's random starts led straight to this form, so a lower one may well exist. ", "r²SCAN": 0.7}, {"member": "(42-63) twin boundary", "note": "Few or none of the search's random starts led straight to this form, so a lower one may well exist.", "r²SCAN": 0.53}, {"member": "Σ37 (43-70) twin boundary", "note": "On average its cut runs about 3 Å to one side of the boundary's plane, so one face may keep most or all of the boundary.", "r²SCAN": 0.18}, {"member": "(43-71) twin boundary", "note": "Few or none of the search's random starts led straight to this form, so a lower one may well exist.", "r²SCAN": 0.54}, {"member": "(33-64) twin boundary", "note": "Few or none of the search's random starts led straight to this form, so a lower one may well exist. ", "r²SCAN": 1.04}, {"member": "(43-73) twin boundary", "r²SCAN": 0.41}, {"member": "(44-81) twin boundary", "note": "Few or none of the search's random starts led straight to this form, so a lower one may well exist."}, {"member": "(43-74) twin boundary", "note": "Few or none of the search's random starts led straight to this form, so a lower one may well exist.", "r²SCAN": 0.53}, {"member": "(44-83) twin boundary", "note": "Few or none of the search's random starts led straight to this form, so a lower one may well exist.", "r²SCAN": 0.6}]}]}